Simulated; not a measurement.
{"material": "P6₃/mmc Ti₂AlC(0001) on Pm-3m KHgF₃(110)", "family": "metals on semiconductors and insulators", "design": {"substrate": "KHgF3", "film": "Ti2AlC", "fit": 1}, "method": "One abrupt interface between two stoichiometric slabs in vacuum, at 0 K, with the film strained to the substrate. Indices are on the axes of each space group's standard setting. Each crystal was relaxed beforehand in r²SCAN+rVV10 in VASP. The learned potential PET-MAD ranked its faces and endings, and with D3 chose the arrangement, and but for magnetic metals and some other magnets set the film's thinning and inner displacements and each slab's far face, which DFT holds as they are. r²SCAN+rVV10 in our DFT code (PAW, 480 eV, dipole correction) relaxed up to 6 Å on each side of the interface, and the same atoms of each slab alone, for up to three pairs of endings. The values are those of the pair with the highest work of separation less the cost of its two cuts, which is the potential's less what the bare slabs gain in DFT. Band edges are those of the unstrained bulk crystals in HSE06, plus any spin–orbit shift from r²SCAN in VASP, lined up by the atoms' potentials in each slab's middle, and followed to the interface along any field there.", "check_against_measurements": {"summary": "The barriers were compared with published measurements on 249 pairs, whatever face was measured and with a pair's two barriers related by its measured gap, and were 0.45 eV off for electrons and 0.53 for holes (root mean square), with the largest misses on wide gaps. Their differences between two substrates under one metal beat predicting none, though for electrons only narrowly without the gaps of over 5 eV, but those between two metals on one substrate didn't: they were 0.44 eV off against 0.38, though 70% of those measured at 0.2 eV or more had the right sign. The works were compared with those of 62 pairs, mostly from liquid drops on ceramics or glass and then raised by 28% (the median by which the solid metals' calculated surface energies exceed their liquids' measured surface tensions), and were 0.76 J/m² too high on average, most of all on nitrides, SiC and diamond, and their differences were worse than predicting none (1.04 against 0.54 J/m²). The dipole is unchecked. Where two metals' barriers were calculated to differ by 0.65 eV or more, the measured difference was typically a third of that, so a ranking of metals is the calculation's, and may not hold in real contacts. The 25 electron barriers that were calculated at 0.6 eV or less, with 1.5 eV or more for holes, were 0.5 eV too low on average. About a fifth of the library was added after this comparison: most of its magnets, ordered alloys and semimetals, every crystal of over 24 atoms, and those with Pr, Nd or a noble gas. Eleven electron barriers with those metals, seven of them Cr's, were then 0.77 eV off, or 0.43 without Cr on BN, which was 2.2 eV too low. Three more were stopped unfinished.", "properties": {"electron barrier": {"bar": "missed, with an error in a change of substrate of 0.63 eV, against a bar of 0.40 and 1.31 for predicting no change", "least_change_taken_as_resolved": "0.65 eV"}, "hole barrier": {"bar": "missed, with an error in a change of substrate of 0.80 eV, against a bar of 0.40 and 1.71 for predicting no change", "least_change_taken_as_resolved": "0.8 eV"}}, "failed": {"a barrier's change between two metals on one substrate": "an error of 0.44 eV, against a bar of 0.40 and 0.38 for predicting no change", "work of separation": "an error in a change of 1.04 J/m², against a bar of 0.45 and 0.54 for predicting no change"}}, "known_limit": "Against measurements of liquid metals on crystals with a gap, this method's works of separation did worse than predicting no change. They are those of ideal, clean faces, and can be many times the measured ones, above all on diamond, SiC and nitrides.", "warnings": ["Nothing tests how far the two crystals would react in time, or whether this interface could be grown. Other faces, endings or oxygen contents can give very different values."], "caution": "Some of these results are doubtful; see the notes after them.", "substrate": {"formula": "KHgF3", "space_group": "Pm-3m", "lattice_lengths_A": [4.51, 4.51, 4.51], "face": "(110)", "cells_in_the_ending": 1, "outer_planes_before_relaxing": "F, KHgF at 1.6 Å (the cut goes through a plane of F₂, and leaves it partly filled, with F)", "on_the_relaxed_bare_face": "each element's outermost atom lies at a depth of 0.0 Å for F, 0.9 Å for Hg and 1.0 Å for K", "hse06_gap_eV": 2.17, "r2scan_rvv10_gap_without_spin_orbit_coupling_eV": 1.03, "spin_orbit_coupling_included": true, "bare_ionisation_energy_eV": 7.21, "bare_electron_affinity_eV": 5.04}, "film": {"formula": "Ti2AlC", "space_group": "P6_3/mmc", "lattice_lengths_A": [3.052, 3.052, 13.682], "face": "(0001)", "cells_in_the_ending": 1, "outer_planes_before_relaxing": "Ti, C at 1.1 Å, Ti at 2.3 Å", "on_the_relaxed_bare_face": "each element's outermost atom lies at a depth of 0.0 Å for Ti, 1.1 Å for C and 4.6 Å for Al", "note": "The lattice lengths are the unstrained crystal's, and the bare levels the strained film's.", "bare_work_function_eV": 4.79}, "fit": "11 cells of Ti₂AlC(0001) on 3 of KHgF₃(110), with [5-4-10] along [1-11], in 86.3 Å² and 193 atoms; the film is strained by +1.8% and −4.5% in the plane and +0.9% along its normal", "values": {"electron_barrier_eV": -0.29, "hole_barrier_eV": 2.45, "work_of_separation_J_per_m2": 4.86, "shortest_distance_across_A": 2.08, "interface_dipole_eV": 0.04}, "standard_errors": {"electron_barrier_eV": 0.29, "hole_barrier_eV": 0.29, "interface_dipole_eV": 0.29}, "definitions": {"electron_barrier_eV": "The substrate's conduction edge less the Fermi level.", "hole_barrier_eV": "The Fermi level less the substrate's valence edge.", "work_of_separation_J_per_m2": "The energy to part the interface into two relaxed slabs, with the film still strained.", "shortest_distance_across_A": "The shortest distance between an atom of the substrate and one of the film.", "interface_dipole_eV": "How far joining raises the film's levels against the substrate's, from where a common vacuum level puts them.", "standard_errors": "Rough allowances for tied endings, a field in a slab, charge in r²SCAN's bands or a semimetal's gap on the k-mesh. They aren't statistical, and leave out the method's own error."}, "search": ["the learned potential PET-MAD, with D3's dispersion, relaxed 32 placings of 2 pairs of endings, and has a work of separation of 5.07 J/m² for this one", "KHgF₃ ends, before relaxing and in one cell of its face, in F, KHgF at 1.6 Å (the cut goes through a plane of F₂, and leaves it partly filled, with F)", "Ti₂AlC ends, before relaxing and in one cell of its face, in Ti, C at 1.1 Å, Ti at 2.3 Å"], "other_endings": [], "bonding": "shortest distance across 2.08 Å (Ti–F, the film's atom first); contacts within 1.17 times their covalent radii and 0.7 Å of both atoms' shortest: Ti–F 20.9 per nm² at 2.08–2.21 Å, Ti–Hg 3.5 per nm² at 2.82–2.86 Å", "structure": {"cell_A": [[4.51, 6.378, 0.0], [-9.02, 6.378, 0.0], [0.0, 0.0, 48.0]], "symbols": "F K Hg F F F K Hg F F F K Hg F F F K Hg F F F K Hg F F F K Hg F F F K Hg F F F K Hg F F F K Hg F F F K Hg F F F K Hg F F F K Hg F F F K Hg F F F K Hg F F F K Hg F F F K Hg F F F K Hg F F F K Hg F F F K Hg F F F K Hg F F F K Hg F F Al Ti C Ti Al Ti C Ti Al Ti C Ti Al Ti C Ti Al Ti C Ti Al Ti C Ti Al Ti C Ti Al Ti C Ti Al Ti C Ti Al Ti C Ti Al Ti C Ti Al Ti C Ti Al Ti C Ti Al Ti C Ti Al Ti C Ti Al Ti C Ti Al Ti C Ti Al Ti C Ti Al Ti C Ti Al Ti C Ti Al Ti C Ti Al Ti C Ti", "substrate_atoms": 105, "positions_from_the_learned_potential_A": [[-2.28, 10.89, 6.98], [-4.53, 5.49, 8.21], [-2.28, 9.13, 8.06], [-4.54, 9.17, 8.76], [-2.28, 7.1, 8.67], [-2.3, 10.78, 9.87], [-4.53, 9.66, 11.33], [-2.27, 6.4, 10.92], [-4.52, 6.52, 11.16], [-2.26, 11.16, 12.58], [-2.26, 7.97, 12.58], [-4.51, 6.38, 14.17], [-2.26, 9.57, 14.17], [-4.51, 9.57, 14.17], [-2.26, 7.97, 15.77], [-2.26, 11.16, 15.77], [-4.51, 9.57, 17.36], [-2.26, 6.38, 17.36], [-4.51, 6.38, 17.36], [-6.77, 4.78, 18.96], [-2.26, 7.97, 18.96], [-4.51, 6.38, 20.55], [-2.26, 9.57, 20.55], [-4.51, 9.57, 20.55], [-2.26, 7.97, 22.15], [-2.26, 11.16, 22.15], [-4.6, 9.7, 23.17], [-2.15, 6.4, 23.79], [-4.44, 6.13, 23.79], [-6.64, 4.9, 25.61], [-2.38, 7.94, 25.6], [-4.74, 6.84, 26.23], [-2.14, 9.67, 27.29], [-4.9, 11.04, 28.34], [-6.96, 6.35, 28.31], [2.23, 4.52, 6.98], [-4.53, 11.86, 8.21], [-6.79, 9.13, 8.06], [-0.03, 2.79, 8.76], [-6.79, 7.1, 8.67], [2.21, 4.4, 9.87], [-0.02, 3.28, 11.33], [-6.78, 6.4, 10.92], [-0.01, 0.14, 11.16], [2.26, 4.78, 12.58], [-6.77, 7.97, 12.58], [0.0, 0.0, 14.17], [-6.77, 9.57, 14.17], [0.0, 3.19, 14.17], [-6.77, 7.97, 15.77], [2.26, 4.78, 15.77], [-0.0, 3.19, 17.36], [-6.77, 6.38, 17.36], [0.0, 0.0, 17.36], [2.26, 4.78, 18.96], [-6.77, 7.97, 18.96], [0.0, 0.0, 20.55], [2.26, 3.19, 20.55], [-0.0, 3.19, 20.55], [-6.77, 7.97, 22.15], [2.26, 4.78, 22.15], [-0.11, 3.04, 23.41], [-6.75, 6.36, 23.73], [-4.52, 12.4, 23.55], [2.15, 4.86, 25.59], [-7.07, 8.01, 25.32], [-4.53, 12.6, 26.12], [1.72, 3.0, 27.22], [1.24, 5.84, 28.33], [-0.81, 1.01, 28.35], [-2.28, 4.52, 6.98], [-0.02, 5.49, 8.21], [-2.28, 2.75, 8.06], [-0.03, 9.17, 8.76], [2.23, 7.1, 8.67], [-2.3, 4.4, 9.87], [-4.53, 3.28, 11.33], [2.24, 6.4, 10.92], [-0.01, 6.52, 11.16], [-2.26, 4.78, 12.58], [2.26, 7.97, 12.58], [-0.0, 6.38, 14.17], [-2.26, 3.19, 14.17], [0.0, 9.57, 14.17], [-2.26, 1.59, 15.77], [-2.26, 4.78, 15.77], [-0.0, 9.57, 17.36], [2.26, 6.38, 17.36], [-0.0, 6.38, 17.36], [-2.26, 4.78, 18.96], [-2.26, 1.59, 18.96], [-0.0, 6.38, 20.55], [-2.26, 3.19, 20.55], [-0.0, 9.57, 20.55], [-2.26, 1.59, 22.15], [-2.26, 4.78, 22.15], [-4.51, 3.33, 23.18], [2.21, 6.38, 23.79], [0.04, 7.09, 23.65], [-1.22, 4.77, 25.2], [-1.87, 1.64, 25.48], [0.17, 6.86, 26.16], [-1.53, 3.67, 27.19], [-4.11, 5.26, 28.31], [-1.6, 6.84, 28.32], [-4.13, 5.17, 41.02], [-5.88, 4.99, 38.78], [-4.78, 3.65, 37.61], [-4.1, 5.2, 36.45], [-5.86, 5.02, 34.18], [-4.1, 5.19, 31.92], [-4.81, 3.64, 30.75], [-5.86, 5.01, 29.6], [-4.54, 8.07, 41.02], [-6.29, 7.89, 38.78], [-5.19, 6.54, 37.61], [-4.51, 8.1, 36.45], [-6.27, 7.92, 34.18], [-4.51, 8.1, 31.91], [-5.19, 6.54, 30.76], [-6.32, 7.87, 29.64], [-2.08, 9.81, 41.02], [-3.83, 9.63, 38.78], [-2.73, 8.28, 37.61], [-2.05, 9.84, 36.45], [-3.81, 9.66, 34.18], [-2.05, 9.84, 31.91], [-2.75, 8.29, 30.76], [-3.9, 9.64, 29.62], [1.61, 2.85, 41.02], [-0.14, 2.67, 38.78], [-8.06, 7.7, 37.61], [1.64, 2.88, 36.45], [-0.12, 2.7, 34.18], [1.64, 2.89, 31.91], [-8.06, 7.71, 30.77], [-0.18, 2.64, 29.6], [-4.95, 10.97, 41.02], [2.32, 4.41, 38.78], [-5.6, 9.44, 37.61], [-4.92, 11.0, 36.45], [2.34, 4.44, 34.18], [-4.91, 11.0, 31.94], [-5.62, 9.44, 30.76], [2.33, 4.42, 29.61], [-7.0, 6.33, 41.02], [-4.24, 12.53, 38.78], [-3.14, 11.18, 37.61], [-6.97, 6.36, 36.45], [-8.73, 6.18, 34.18], [-6.96, 6.35, 31.93], [-3.14, 11.17, 30.76], [-4.23, 12.52, 29.66], [-1.26, 4.01, 41.02], [-3.01, 3.83, 38.78], [-1.91, 2.49, 37.61], [-1.23, 4.04, 36.45], [-2.99, 3.86, 34.18], [-1.22, 4.04, 31.9], [-1.92, 2.5, 30.75], [-3.08, 3.83, 29.6], [1.2, 5.75, 41.02], [-0.55, 5.57, 38.78], [0.55, 4.22, 37.61], [1.23, 5.78, 36.45], [-0.53, 5.6, 34.18], [1.23, 5.77, 31.92], [0.55, 4.22, 30.73], [-0.52, 5.59, 29.61], [-0.85, 1.11, 41.02], [1.91, 7.31, 38.78], [3.01, 5.96, 37.61], [-0.82, 1.14, 36.45], [1.93, 7.34, 34.18], [-0.81, 1.16, 31.94], [3.01, 5.97, 30.79], [1.94, 7.3, 29.63], [-1.67, 6.91, 41.02], [-3.42, 6.73, 38.78], [-2.32, 5.38, 37.61], [-1.64, 6.94, 36.45], [-3.4, 6.76, 34.18], [-1.63, 6.93, 31.93], [-2.33, 5.37, 30.74], [-3.39, 6.72, 29.63], [0.79, 8.65, 41.02], [-0.96, 8.47, 38.78], [0.14, 7.12, 37.61], [0.82, 8.68, 36.45], [-0.94, 8.5, 34.18], [0.82, 8.68, 31.9], [0.14, 7.11, 30.76], [-1.01, 8.43, 29.63]], "relaxed_positions_A": [[-2.28, 10.89, 6.98], [-4.53, 5.49, 8.21], [-2.28, 9.13, 8.06], [-4.54, 9.17, 8.76], [-2.28, 7.1, 8.67], [-2.3, 10.78, 9.87], [-4.53, 9.66, 11.33], [-2.27, 6.4, 10.92], [-4.52, 6.52, 11.16], [-2.26, 11.16, 12.58], [-2.26, 7.97, 12.58], [-4.51, 6.38, 14.17], [-2.26, 9.57, 14.17], [-4.51, 9.57, 14.17], [-2.26, 7.97, 15.77], [-2.26, 11.16, 15.77], [-4.51, 9.57, 17.36], [-2.26, 6.38, 17.36], [-4.51, 6.38, 17.36], [-6.77, 4.78, 18.96], [-2.26, 7.97, 18.96], [-4.51, 6.38, 20.55], [-2.26, 9.57, 20.55], [-4.51, 9.57, 20.55], [-2.26, 7.97, 22.15], [-2.26, 11.16, 22.15], [-4.53, 9.74, 23.2], [-2.16, 6.4, 23.8], [-4.45, 6.11, 23.74], [-6.73, 4.87, 25.58], [-2.41, 8.0, 25.6], [-4.75, 6.79, 26.2], [-2.1, 9.65, 27.31], [-4.91, 11.07, 28.35], [-6.98, 6.35, 28.34], [2.23, 4.52, 6.98], [-4.53, 11.86, 8.21], [-6.79, 9.13, 8.06], [-0.03, 2.79, 8.76], [-6.79, 7.1, 8.67], [2.21, 4.4, 9.87], [-0.02, 3.28, 11.33], [-6.78, 6.4, 10.92], [-0.01, 0.14, 11.16], [2.26, 4.78, 12.58], [-6.77, 7.97, 12.58], [0.0, 0.0, 14.17], [-6.77, 9.57, 14.17], [0.0, 3.19, 14.17], [-6.77, 7.97, 15.77], [2.26, 4.78, 15.77], [0.0, 3.19, 17.36], [-6.77, 6.38, 17.36], [0.0, 0.0, 17.36], [2.26, 4.78, 18.96], [-6.77, 7.97, 18.96], [0.0, 0.0, 20.55], [2.26, 3.19, 20.55], [0.0, 3.19, 20.55], [-6.77, 7.97, 22.15], [2.26, 4.78, 22.15], [-0.14, 3.0, 23.48], [-6.76, 6.37, 23.74], [-4.54, 12.45, 23.52], [2.18, 4.85, 25.62], [-7.1, 8.04, 25.38], [-4.54, 12.58, 26.13], [1.74, 3.01, 27.26], [1.24, 5.84, 28.35], [-0.82, 1.0, 28.37], [-2.28, 4.52, 6.98], [-0.02, 5.49, 8.21], [-2.28, 2.75, 8.06], [-0.03, 9.17, 8.76], [2.23, 7.1, 8.67], [-2.3, 4.4, 9.87], [-4.53, 3.28, 11.33], [2.24, 6.4, 10.92], [-0.01, 6.52, 11.16], [-2.26, 4.78, 12.58], [2.26, 7.97, 12.58], [0.0, 6.38, 14.17], [-2.26, 3.19, 14.17], [0.0, 9.57, 14.17], [-2.26, 1.59, 15.77], [-2.26, 4.78, 15.77], [0.0, 9.57, 17.36], [2.26, 6.38, 17.36], [0.0, 6.38, 17.36], [-2.26, 4.78, 18.96], [-2.26, 1.59, 18.96], [0.0, 6.38, 20.55], [-2.26, 3.19, 20.55], [0.0, 9.57, 20.55], [-2.26, 1.59, 22.15], [-2.26, 4.78, 22.15], [-4.51, 3.33, 23.2], [2.2, 6.37, 23.79], [0.04, 7.1, 23.66], [-1.26, 4.77, 25.23], [-1.83, 1.69, 25.48], [0.17, 6.86, 26.18], [-1.55, 3.57, 27.21], [-4.11, 5.28, 28.31], [-1.6, 6.84, 28.33], [-4.1, 5.2, 41.03], [-5.86, 5.03, 38.78], [-4.76, 3.68, 37.61], [-4.07, 5.23, 36.45], [-5.83, 5.05, 34.19], [-4.1, 5.21, 31.93], [-4.79, 3.65, 30.75], [-5.86, 5.01, 29.61], [-4.51, 8.1, 41.03], [-6.27, 7.93, 38.78], [-5.17, 6.58, 37.61], [-4.48, 8.13, 36.45], [-6.24, 7.95, 34.19], [-4.5, 8.1, 31.93], [-5.19, 6.55, 30.75], [-6.29, 7.87, 29.64], [-2.05, 9.84, 41.03], [-3.81, 9.67, 38.78], [-2.71, 8.32, 37.61], [-2.02, 9.87, 36.45], [-3.78, 9.69, 34.19], [-2.05, 9.85, 31.91], [-2.73, 8.3, 30.75], [-3.9, 9.64, 29.62], [1.64, 2.88, 41.03], [-0.12, 2.71, 38.78], [-8.04, 7.74, 37.61], [1.67, 2.92, 36.45], [-0.09, 2.73, 34.19], [1.64, 2.89, 31.91], [-8.06, 7.72, 30.76], [-0.19, 2.65, 29.61], [-4.92, 11.0, 41.03], [2.34, 4.45, 38.78], [-5.58, 9.48, 37.61], [-4.89, 11.03, 36.45], [2.37, 4.47, 34.19], [-4.91, 11.0, 31.95], [-5.61, 9.45, 30.77], [2.34, 4.43, 29.62], [-6.97, 6.36, 41.03], [-4.22, 12.57, 38.78], [-3.12, 11.22, 37.61], [-6.94, 6.39, 36.45], [-8.7, 6.21, 34.19], [-6.96, 6.36, 31.94], [-3.14, 11.17, 30.75], [-4.23, 12.53, 29.67], [-1.23, 4.04, 41.03], [-2.99, 3.87, 38.78], [-1.89, 2.52, 37.61], [-1.2, 4.08, 36.45], [-2.96, 3.89, 34.19], [-1.22, 4.05, 31.91], [-1.92, 2.5, 30.75], [-3.08, 3.83, 29.61], [1.23, 5.78, 41.03], [-0.53, 5.61, 38.78], [0.57, 4.26, 37.61], [1.26, 5.81, 36.45], [-0.5, 5.63, 34.19], [1.23, 5.78, 31.93], [0.55, 4.23, 30.73], [-0.52, 5.59, 29.62], [-0.82, 1.15, 41.03], [1.93, 7.35, 38.78], [3.03, 6.0, 37.61], [-0.79, 1.18, 36.45], [1.96, 7.37, 34.19], [-0.81, 1.16, 31.94], [3.0, 5.98, 30.78], [1.93, 7.33, 29.62], [-1.64, 6.94, 41.03], [-3.4, 6.77, 38.78], [-2.3, 5.42, 37.61], [-1.61, 6.97, 36.45], [-3.37, 6.79, 34.19], [-1.64, 6.94, 31.93], [-2.33, 5.39, 30.73], [-3.4, 6.75, 29.61], [0.82, 8.68, 41.03], [-0.94, 8.51, 38.78], [0.16, 7.16, 37.61], [0.85, 8.71, 36.45], [-0.91, 8.53, 34.19], [0.82, 8.68, 31.92], [0.13, 7.12, 30.76], [-0.99, 8.44, 29.63]], "largest_force_eV_per_A": 0.034}, "notes_on_the_results": {"warnings": ["KHgF₃'s bare levels, and so the dipole, are those of its partly filled plane, and may be far from a real surface's. So may the line-up, where the crystals hardly bond.", "The Fermi level has reached r²SCAN's own conduction band, whose carriers hold it back, so the barriers are less sure. The edges are read just behind the relaxed atoms.", "A negative barrier's size isn't reliable, since the edges were corrected after the charge had settled, and the k-mesh misses the band's extremum. It means that there is little or no barrier, and that the other is about the gap.", "The joined cell has rearranged, moving an atom of F in KHgF₃ by 3.3 Å, and another search could end elsewhere.", "The crystals have begun to react or mix, and the values include that. These atoms have lost at least half of their shortest bonds to their own crystal, and are bonded to the other: 2 Hg of KHgF₃ (from F to Ti) and 5 F of KHgF₃ (from Hg to Ti).", "Alone, the slab of KHgF₃ has rearranged, moving an atom of F by 1.3 Å. Its bare levels are that slab's, and the work is measured against it.", "In the joined cell, through much of the slab of KHgF₃, some distances between neighbours have changed by about 0.5 Å beyond any strain, so it may no longer have the structure that is named."]}, "run_times": ["structure search with the learned potential PET-MAD and D3 (193 atoms): 672 s on 16 vCPUs (AMD EPYC).", "r²SCAN+rVV10 potentials and edges of a bulk crystal in our DFT code (5 atoms): 4 s on 16 vCPUs (AMD EPYC).", "HSE06 band edges of a bulk crystal in our DFT code (5 atoms): 11 s on 16 vCPUs (Intel Xeon).", "r²SCAN+rVV10 relaxation of a slab in our DFT code, 3 runs (88 to 193 atoms): 107 to 1,003 s each on 16 vCPUs (Intel Xeon).", "r²SCAN+rVV10 single point of a slab in our DFT code (193 atoms): 253 s on 60 vCPUs (Intel Xeon).", "r²SCAN+rVV10 single point of a slab in our DFT code, 2 runs (88 to 105 atoms): 156 to 321 s each on 16 vCPUs (Intel Xeon)."]}